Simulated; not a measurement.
{"series": "Adsorption of SiH4 on the Cl-ended (100) faces of Si and Ge", "what_changes": "the share of Ge", "about": "These values are gathered from the members' own records, and the series may have further members that aren't given here. A pair of members is compared in the methods that have both. The methods disagree on it if two put it in opposite orders, each by more than any stated margin, and it's otherwise too close to tell if one is within that margin. Signs are counted likewise. A percentage is null where the mean size is within the margin. Agreement between methods doesn't show that they're right.", "quantities": [{"quantity": "adsorption energy, in eV", "methods_and_checks": ["Plane-wave PAW DFT, with one adsorbate in a periodic slab's cell. A learned potential proposed the poses, r²SCAN+rVV10 relaxed the best, and the other functionals took its lowest structure, which they relaxed again on metals and left as it was elsewhere, so another form may be lower in them. Each value is for the lowest structure found in which the adsorbate stays whole, counted from the clean slab and the free adsorbate, and is negative for binding. A member that reacted in every start, or in effect in its lowest structure, is missing. Reactions weren't searched for and no barrier was calculated, so a member with no remark on a lower product may be only metastable too. Members can also differ in their cell, as each one's coverage shows, and unlike surfaces in their slab's thickness and in how fully they're ended."], "members": [{"member": "Si(100)-(2×1), with one Cl on each dimer atom", "note": "0.8 per nm²; no bond to the surface; its class is unchecked against measurements", "r²SCAN+rVV10": -0.13, "rev-vdW-DF2": -0.13, "RPBE-D3": -0.14, "HSE06-D3": -0.18, "ωB97M-V": -0.16}, {"member": "Si₀.₅Ge₀.₅(100)-(2×1), with one Cl on each dimer atom", "note": "0.8 per nm²; no bond to the surface; its class is unchecked against measurements", "r²SCAN+rVV10": -0.14, "rev-vdW-DF2": -0.13, "RPBE-D3": -0.13, "HSE06-D3": -0.18, "ωB97M-V": -0.16}, {"member": "Ge(100)-(2×1), with one Cl on each dimer atom", "note": "0.8 per nm²; no bond to the surface; its class is unchecked against measurements", "r²SCAN+rVV10": -0.13, "rev-vdW-DF2": -0.12, "RPBE-D3": -0.13, "HSE06-D3": -0.18, "ωB97M-V": -0.15}], "agreement": {"margin": 0.05, "all methods": {"on_each_member's_sign": {"agree": 3, "disagree": 0}, "on_each_pair's_order": {"agree": 0, "disagree": 0, "too_close_to_tell": 3}}, "rev-vdW-DF2 against r²SCAN+rVV10": {"on_each_member's_sign": {"agree": 3, "disagree": 0}, "on_each_pair's_order": {"agree": 0, "disagree": 0, "too_close_to_tell": 3}, "mean_difference": 0.00667, "mean_absolute_difference_as_percent_of_the_mean_size": 5.0, "mean_absolute_difference_in_changes_between_members_as_percent_of_their_mean_size": null}, "RPBE-D3 against r²SCAN+rVV10": {"on_each_member's_sign": {"agree": 3, "disagree": 0}, "on_each_pair's_order": {"agree": 0, "disagree": 0, "too_close_to_tell": 3}, "mean_difference": 0.0, "mean_absolute_difference_as_percent_of_the_mean_size": 5.0, "mean_absolute_difference_in_changes_between_members_as_percent_of_their_mean_size": null}, "HSE06-D3 against r²SCAN+rVV10": {"on_each_member's_sign": {"agree": 3, "disagree": 0}, "on_each_pair's_order": {"agree": 0, "disagree": 0, "too_close_to_tell": 3}, "mean_difference": -0.0467, "mean_absolute_difference_as_percent_of_the_mean_size": 35.0, "mean_absolute_difference_in_changes_between_members_as_percent_of_their_mean_size": null}, "ωB97M-V against r²SCAN+rVV10": {"on_each_member's_sign": {"agree": 3, "disagree": 0}, "on_each_pair's_order": {"agree": 0, "disagree": 0, "too_close_to_tell": 3}, "mean_difference": -0.0233, "mean_absolute_difference_as_percent_of_the_mean_size": 17.5, "mean_absolute_difference_in_changes_between_members_as_percent_of_their_mean_size": null}}}]}